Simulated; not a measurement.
{"film": "amorphous Ga–Zn oxide (Ga:Zn = 1:5)", "defect": "two H in an oxygen vacancy", "series": "Pairs of H in oxygen vacancies in amorphous Ga–Zn oxide (Ga:Zn = 1:5), from site to site", "method": "Plane-wave PAW DFT in our DFT code, at the one k-point (¼, ¼, ¼) and at the film's own fixed lattice. r²SCAN found the structures, with the middle of a smooth cutoff at 330 eV in the searches and then at 540 eV. HSE06, DD-PBE0 and HISS are single points at those structures, at 510 eV. DD-PBE0 has 1/ε∞ = 0.288 of exact exchange, by the film's calculated ε∞, and HISS is a double range-separated hybrid. An even number of electrons was relaxed without spin, and then tested for a lower magnetic state in r²SCAN, but in the hybrids only at saddles with a narrow gap. \"HSE06, relaxed\" is no single point, but has each structure converged again in HSE06. At each charge DFT relaxed starting structures about the site, and for a full shell that stayed there a learned potential proposed more. The lowest form at the site was taken, which needn't be the lowest in the cell. Where hops were searched, it then settled, step by step, into any lower minimum that it reaches with its electrons kept, either over less than 0.2 eV or, if that minimum is no hop away, by a way no higher than its lowest hop. Values are for the settled form unless they say otherwise. At charge 0 only forms with both H on metals were searched, and others may lie lower. At +2, which was searched less widely, the pair is H₂, or one H on metal with a hydroxyl near it. A hop moves an O or H by over 1.5 Å to another site, or changes what an H is bonded to. It keeps any trapped electrons at every minimum and saddle on its way, and in r²SCAN has a barrier back of at least 0.15 eV. Its barrier is r²SCAN's highest saddle over the start, with no zero-point energy or correction for images. Where it has several, those within 0.1 eV of that one were tested too, and some lower ones, as where its prefactor is large. Its rate adds the waiting time over any of them that lengthens the wait by a quarter or more in some method. An untested one may still be the slowest. A rate is along that one way, and counts no time in any minimum but the start. A hop's end may fall further. A single hop may be undone, so these aren't the activation energies of diffusion. Climbing-image nudged elastic bands (NEBs) ran towards the likeliest neighbouring minima. A saddle was sought at each hump, and any that converged was relaxed down both sides, until saddles, or NEBs with no hump, joined the two ends, or a few rounds had run. The lowest hops found are given, with each sort of end in turn. Rates are from harmonic transition-state theory with quantum modes and no thermal expansion, times Skodje and Truhlar's tunnelling factor for a parabolic barrier. A prefactor is one saddle's rate divided by exp(−barrier/kT), so it includes the zero-point energy, which the barrier leaves out. Every method's rate has r²SCAN's prefactor, in which any other mode within 15 cm⁻¹ of zero counts as 15. The modes are the whole cell's, at the lower cutoff. Structures and charges are r²SCAN's. In, Ga and Zn count as bonded to O within 2.65, 2.35 and 2.5 Å, and to H within 2.45, 2.2 and 2.25. A bond to O is broken or made if it passes that by 0.15 Å on both sides. Coordinates are in Å from the O, the vacant site, the H or the middle of two H.", "film's_making": "The film is modelled by 7 cubic, periodic and stoichiometric cells of 150 atoms, with no surface and no hydrogen of their own. A learned potential cooled each from a melt, at 30 K/ps from 1,900 to 700 K, at no pressure. Most compositions were cooled more slowly, but those like this one then tend to crystallise. 1 more of this film's cells was dropped for beginning to crystallise. r²SCAN relaxed the cells to zero pressure, though a cube keeps a shear stress of about 1 GPa, and aged them: it put a vacancy (neutral, and +2) or a proton at each O, or a hydride beside each metal atom, relaxed, undid that and relaxed again, and kept any form that was over 0.04 eV lower with no O–O or metal–metal bond. A wider search can still find lower ones. A sputtered or ALD film isn't made so, and its structure may differ.", "known_errors": "At 34 sites r²SCAN's search was repeated with twice the effort and another seed. Of their 50 lowest barriers, 37 stayed within 0.05 eV. The rest moved by a median of 24%, and three several-fold, mostly as the defect began in another form. At the full cutoff and with opposite finite differences, 12 hops' r²SCAN prefactors moved by 0.08 of a decade (root mean square; 20%), but the harmonic approximation itself wasn't tested. Converged again in cells eight times as large, in r²SCAN at the lower cutoff, 61 barriers moved by 0.10 eV (root mean square; 12% of their mean), and most where the defect rearranges the film widely. Nine more had saddles whose filled level lay over r²SCAN's conduction edge or within 0.3 eV of it, and at least four of those ionised. Even with their electrons kept at the defect, the nine fell by 25% on average (17% in HSE06 at those structures), and two by over 75%. At the same structures, 31 r²SCAN barriers differed in VASP by 0.05 eV (root mean square; 6%). Against the RPA at the same structures, 36 barriers of defects with H were on average 12% lower in r²SCAN, and 7 to 8% in HSE06 and DD-PBE0, while HISS's scattered by 12%. For 24 of bare vacancies, the root mean square difference was 5% in HSE06 and DD-PBE0, 10% in r²SCAN and 14% in HISS.", "lab_check": "We found no measured barrier or rate that is known to be this defect's, so these values are unchecked. Models of films' anneals and transistors' drift that were built on like calculations have missed their tests against measurements.", "cell": {"atoms": "Ga12 Zn60 O78", "side_Å": 12.29, "film's_density_g/cm³": 5.27}, "site": "cell 7, site 147 (Zn4), an O that was chosen at random, apart from its cell's others", "charges": [{"charge": "0", "start": {"vacant_O_site_in_the_perfect_film": {"its_metals_(and_how_many_O_each_has)": "Zn at 1.96 Å (4 O), Zn at 2.00 Å (4 O), Zn at 2.02 Å (4 O), Zn at 2.03 Å (4 O)", "Bader_charge_e": -1.28, "electron's_potential_energy_over_the_mean_at_O_eV": -0.12}, "hydrogen_is": "two H on metals", "hydrogen": [{"nearest_O_Å": 2.923, "its_metals": "Zn at 1.78 Å (3 O), Zn at 1.79 Å (3 O), Zn at 1.92 Å (3 O)", "other_H_Å": 2.732, "Bader_charge_e": -0.47}, {"nearest_O_Å": 2.529, "its_metals": "Zn at 1.61 Å (3 O), Zn at 1.64 Å (3 O)", "other_H_Å": 2.732, "Bader_charge_e": -0.44}]}, "search": "91 relaxations at neighbouring places, 36 NEBs and 41 saddles", "hops": [{"hop": "H moves among the metals", "saddles_on_the_way": 3, "at_the_highest": "a rearrangement on the way", "H_moves_Å": [1.01, 1.55], "film's_change": {"furthest_move": "O by 1.92 Å", "move_over_0.5_Å": "7 O and 10 Zn", "bonds_broken": "1 Ga–O and 7 Zn–O", "bonds_made": "10 Zn–O"}, "saddle": {"its_unstable_mode_moves_most": "O", "hydrogen": [{"nearest_O_Å": 2.909, "its_metals": "Zn at 1.74 Å (3 O), Zn at 1.76 Å (3 O), Zn at 1.99 Å (3 O)", "other_H_Å": 2.531, "Bader_charge_e": -0.47}, {"nearest_O_Å": 2.388, "its_metals": "Zn at 1.64 Å (3 O), Zn at 1.68 Å (3 O), Zn at 2.24 Å (3 O)", "other_H_Å": 2.531, "Bader_charge_e": -0.45}], "moving_O's_metals": "Zn at 1.88 Å (4 O), Zn at 1.96 Å (5 O), Zn at 1.97 Å (4 O)", "atoms_within_3.5_Å_of_the_moving_O_xyz": "O 0.00 0.00 0.00; Zn -0.27 1.84 -0.29; Zn 1.31 -1.16 0.89; Zn -1.40 -1.32 0.45; Zn -0.48 -0.80 -2.57; O -1.20 -2.11 -1.41; O -1.74 2.02 1.18; Zn 1.75 1.56 1.79; O -0.26 -2.78 1.05; O 1.23 2.80 0.40; O 2.00 -2.30 -0.64; O 2.91 0.03 1.13; Ga -1.31 1.10 2.71; O -3.11 -0.71 0.96; Zn 0.29 -3.23 -0.76; O 0.41 1.36 3.16; Zn 3.34 0.79 -0.58; Zn -3.30 1.12 0.26", "imaginary_wavenumber_cm⁻¹": 77}, "end": {"hydrogen_is": "two H on metals", "hydrogen": [{"nearest_O_Å": 2.658, "its_metals": "Zn at 1.61 Å (3 O), Zn at 1.64 Å (3 O)", "other_H_Å": 2.303, "Bader_charge_e": -0.44}, {"nearest_O_Å": 2.792, "its_metals": "Zn at 1.66 Å (3 O), Zn at 1.66 Å (3 O)", "other_H_Å": 2.303, "Bader_charge_e": -0.44}]}, "end_over_the_start_eV": {"r²SCAN": 0.88, "HSE06": 0.97, "DD-PBE0": 0.97, "HISS": 0.99, "HSE06, relaxed": 0.96}, "barrier_eV": {"r²SCAN": 1.42, "HSE06": 1.46, "DD-PBE0": 1.45, "HISS": 1.44, "HSE06, relaxed": 1.46}, "barrier's_range_across_methods": {"eV": 0.04, "percent_of_their_mean": 3}, "zero-point_change_eV": 0.0, "other_saddles_that_slow_it": [{"over_r²SCAN's_highest_eV": {"r²SCAN": -0.01, "HSE06": -0.03, "DD-PBE0": -0.04, "HISS": -0.04}, "imaginary_wavenumber_cm⁻¹": 30, "zero-point_change_eV": 0.01, "prefactor_THz": {"100 °C": 16.0, "250 °C": 19.0, "400 °C": 20.0}}], "rates": {"100 °C": {"prefactor_THz": 79.0, "log10_of_the_rate_per_second": {"r²SCAN": -5.9, "HSE06": -6.2, "DD-PBE0": -6.1, "HISS": -6.0, "HSE06, relaxed": -6.2}, "range_in_decades": 0.3, "H's_rate_over_D's": 1.0}, "250 °C": {"prefactor_THz": 93.0, "log10_of_the_rate_per_second": {"r²SCAN": -0.4, "HSE06": -0.6, "DD-PBE0": -0.5, "HISS": -0.4, "HSE06, relaxed": -0.6}, "range_in_decades": 0.2, "H's_rate_over_D's": 1.0}, "400 °C": {"prefactor_THz": 100.0, "log10_of_the_rate_per_second": {"r²SCAN": 2.7, "HSE06": 2.5, "DD-PBE0": 2.6, "HISS": 2.7, "HSE06, relaxed": 2.5}, "range_in_decades": 0.2, "H's_rate_over_D's": 1.0}}, "notes": ["Its rates, and H's over D's (in r²SCAN), count the other saddle given too, while the barrier and the prefactor beside them are those of r²SCAN's highest alone. A height over it is from single points at both saddles, as the search left them, with spin tested only at a narrow gap. Relaxed HSE06 takes HSE06's."]}, {"hop": "from two H on metals to one H on metal and a hydroxyl", "saddles_on_the_way": 3, "H_moves_Å": [0.66, 2.69], "film's_change": {"furthest_move": "O by 1.66 Å", "move_over_0.5_Å": "8 O and 11 Zn", "bonds_broken": "1 Ga–O and 8 Zn–O", "bonds_made": "12 Zn–O"}, "saddle": {"its_unstable_mode_moves_most": "H", "hydrogen": [{"nearest_O_Å": 2.826, "its_metals": "Zn at 1.65 Å (3 O), Zn at 1.68 Å (3 O)", "other_H_Å": 2.72, "Bader_charge_e": -0.45}, {"nearest_O_Å": 1.346, "next_O_Å": 2.75, "between_those_O_Å": 3.59, "nearest_O's_metals": "Zn at 1.93 Å (4 O), Zn at 1.99 Å (4 O), Zn at 2.02 Å (4 O)", "its_metals": "Zn at 1.81 Å (3 O), Zn at 2.17 Å (4 O)", "other_H_Å": 2.72, "Bader_charge_e": 0.06}], "atoms_within_3.5_Å_of_the_moving_H_xyz": "H 0.00 0.00 0.00; O 0.93 0.94 -0.27; Zn -0.84 -1.41 0.77; Zn 1.06 -0.11 -1.89; Zn -2.03 -0.06 -0.99; Zn -0.59 2.22 -0.18; H 1.81 -2.00 -0.35; O -0.35 -0.75 2.62; O -0.75 0.30 -2.63; Zn 0.48 0.99 2.62; O -0.95 2.10 1.78; Zn 2.75 1.36 0.48; O -2.57 1.74 -0.47; O -2.89 -1.57 0.57", "imaginary_wavenumber_cm⁻¹": 1270}, "end": {"hydrogen_is": "one H on metal and a hydroxyl", "hydrogen": [{"nearest_O_Å": 2.8, "its_metals": "Zn at 1.65 Å (3 O), Zn at 1.67 Å (3 O)", "other_H_Å": 3.094, "Bader_charge_e": -0.45}, {"nearest_O_Å": 0.974, "next_O_Å": 2.54, "between_those_O_Å": 3.51, "nearest_O's_metals": "Zn at 2.03 Å (4 O), Zn at 2.07 Å (3 O), Zn at 2.08 Å (4 O)", "other_H_Å": 3.094, "Bader_charge_e": 0.53}], "trapped_electrons": {"of_the_highest_filled_level": "Zn with 3 O has 18% (and gains 0.58 e), Zn with 3 O has 12% (and gains 0.31 e), Zn with 4 O has 7% (and gains 0.14 e)", "closest_of_those_metals": "Zn–Zn at 2.60 Å, against 3.17 in the perfect film"}}, "end_over_the_start_eV": {"r²SCAN": 1.72, "HSE06": 1.73, "DD-PBE0": 1.78, "HISS": 2.02, "HSE06, relaxed": 1.71}, "barrier_eV": {"r²SCAN": 2.22, "HSE06": 2.34, "DD-PBE0": 2.4, "HISS": 2.67, "HSE06, relaxed": 2.33}, "barrier's_range_across_methods": {"eV": 0.45, "percent_of_their_mean": 19}, "zero-point_change_eV": -0.09, "rates": {"100 °C": {"prefactor_THz": 450.0, "log10_of_the_rate_per_second": {"r²SCAN": -15.4, "HSE06": -16.9, "DD-PBE0": -17.8, "HISS": -21.5, "HSE06, relaxed": -16.9}, "range_in_decades": 6.1, "H's_rate_over_D's": 3.8}, "250 °C": {"prefactor_THz": 130.0, "log10_of_the_rate_per_second": {"r²SCAN": -7.3, "HSE06": -8.4, "DD-PBE0": -9.0, "HISS": -11.6, "HSE06, relaxed": -8.4}, "range_in_decades": 4.3, "H's_rate_over_D's": 2.2}, "400 °C": {"prefactor_THz": 82.0, "log10_of_the_rate_per_second": {"r²SCAN": -2.7, "HSE06": -3.6, "DD-PBE0": -4.1, "HISS": -6.1, "HSE06, relaxed": -3.6}, "range_in_decades": 3.4, "H's_rate_over_D's": 1.9}}, "notes": ["At the end, in r²SCAN, the highest filled level lies over the conduction edge or within 0.3 eV of it, so in a larger cell the band may take its electrons."]}, {"hop": "from two H on metals to H₂", "saddles_on_the_way": 3, "H_moves_Å": [2.01, 1.62], "film's_change": {"furthest_move": "O by 1.85 Å", "move_over_0.5_Å": "7 O and 8 Zn", "bonds_broken": "1 Ga–O and 5 Zn–O", "bonds_made": "10 Zn–O"}, "saddle": {"its_unstable_mode_moves_most": "H", "hydrogen": [{"nearest_O_Å": 3.019, "its_metals": "Zn at 2.02 Å (3 O), Zn at 2.20 Å (3 O), Zn at 2.23 Å (3 O)", "other_H_Å": 0.94, "Bader_charge_e": -0.04}, {"nearest_O_Å": 2.702, "its_metals": "Zn at 1.74 Å (3 O), Zn at 2.20 Å (3 O)", "other_H_Å": 0.94, "Bader_charge_e": -0.28}], "atoms_within_3.5_Å_of_the_moving_H_xyz": "H 0.00 0.00 0.00; H -0.77 0.50 0.22; Zn 0.42 1.39 -1.41; Zn 1.06 -1.43 -1.29; Zn 1.91 -0.67 0.93; Zn -1.85 -0.18 1.40; O -1.42 1.48 -2.21; O -1.90 -2.10 1.05; O 0.90 -1.60 2.42; O 0.37 3.05 -0.44; O 0.05 -0.97 -3.01; O 2.68 1.10 1.48; O -1.21 0.65 3.00; O -0.01 -3.17 -1.30; Zn -1.83 -0.32 -2.89", "imaginary_wavenumber_cm⁻¹": 392}, "end": {"hydrogen_is": "H₂", "hydrogen": [{"nearest_O_Å": 2.59, "its_metals": "Zn at 2.09 Å (3 O), Zn at 2.15 Å (4 O)", "other_H_Å": 0.76, "Bader_charge_e": -0.04}, {"nearest_O_Å": 2.418, "its_metals": "Zn at 2.10 Å (4 O)", "other_H_Å": 0.76, "Bader_charge_e": -0.02}], "trapped_electrons": {"of_the_highest_filled_level": "Zn with 3 O has 16% (and gains 0.47 e), Zn with 3 O has 15% (and gains 0.42 e), Zn with 3 O has 11% (and gains 0.30 e)", "closest_of_those_metals": "Zn–Zn at 2.51 Å, against 3.04 in the perfect film"}}, "end_over_the_start_eV": {"r²SCAN": 2.14, "HSE06": 2.31, "DD-PBE0": 2.39, "HISS": 2.7, "HSE06, relaxed": 2.3}, "barrier_eV": {"r²SCAN": 2.42, "HSE06": 2.62, "DD-PBE0": 2.71, "HISS": 3.02, "HSE06, relaxed": 2.61}, "barrier's_range_across_methods": {"eV": 0.6, "percent_of_their_mean": 23}, "zero-point_change_eV": -0.12, "rates": {"100 °C": {"prefactor_THz": 640.0, "log10_of_the_rate_per_second": {"r²SCAN": -17.9, "HSE06": -20.6, "DD-PBE0": -21.8, "HISS": -26.0, "HSE06, relaxed": -20.5}, "range_in_decades": 8.2, "H's_rate_over_D's": 1.7}, "250 °C": {"prefactor_THz": 340.0, "log10_of_the_rate_per_second": {"r²SCAN": -8.8, "HSE06": -10.7, "DD-PBE0": -11.6, "HISS": -14.6, "HSE06, relaxed": -10.6}, "range_in_decades": 5.8, "H's_rate_over_D's": 1.5}, "400 °C": {"prefactor_THz": 260.0, "log10_of_the_rate_per_second": {"r²SCAN": -3.7, "HSE06": -5.2, "DD-PBE0": -5.9, "HISS": -8.2, "HSE06, relaxed": -5.2}, "range_in_decades": 4.5, "H's_rate_over_D's": 1.4}}}]}], "note_on_the_runs": "A run of rough relaxations has up to four, with the time of all and the steps of the longest.", "run_times": ["rough r²SCAN relaxations of a search, in our DFT code, 24 runs (151 atoms): 375 to 2,286 s each on 4 vCPUs (AMD EPYC, Intel Xeon).", "rough r²SCAN bands, with their saddles and descents, in our DFT code, 36 runs (151 atoms): 127 to 2,801 s each on 4 vCPUs (AMD EPYC, Intel Xeon).", "r²SCAN saddle search and single point, in our DFT code, 3 runs (151 atoms): 134 to 208 s each on 8 vCPUs (AMD EPYC, Intel Xeon).", "single points in HSE06, DD-PBE0, HISS, with the search for lower states, in our DFT code, 6 runs (151 atoms): 45 to 126 s each on one H100.", "HSE06 saddle search and single point, in our DFT code, 3 runs (151 atoms): 25 to 26 s each on one H100.", "r²SCAN relaxation and single point, in our DFT code, 3 runs (151 atoms): 125 to 217 s each on 8 vCPUs (AMD EPYC).", "HSE06 relaxation and single point, in our DFT code, 3 runs (151 atoms): 24 to 27 s each on one H100.", "the whole cell's rough r²SCAN force constants, by finite differences, in our DFT code, 6 runs (151 atoms): 149 to 175 s each on one H100.", "single points in r²SCAN, HSE06, DD-PBE0, HISS, with the search for lower states, in our DFT code, 3 runs (151 atoms): 41 to 51 s each on one H100."]}